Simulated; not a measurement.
{"series": "Ordered monolayers: O–H* + R–Si(OH)₃ → O–Si(OH)₂R* + H₂O; hydroxylated monoclinic HfO₂(001), with 7.6 bridging OH per nm²; 3.79 molecules per nm²", "what_changes": "the tail", "about": "These values are gathered from the members' own records, and the series may have further members that aren't given here. A pair of members is compared in the methods that have both. The methods disagree on it if two put it in opposite orders, each by more than any stated margin, and it's otherwise too close to tell if one is within that margin. Signs are counted likewise. A percentage is null where the mean size is within the margin. Agreement between methods doesn't show that they're right.", "quantities": [{"quantity": "the energy of the equation, per molecule, in eV", "methods_and_checks": ["Plane-wave PAW DFT in VASP 6.6.1, at 0 K with no vibrations. rev-vdW-DF2 relaxed the structures, and r²SCAN+rVV10, optB88-vdW and BEEF-vdW are single points on those. These calculations missed our marks against measured monolayers, as their changes of work function are off by 69 to 87%, mostly too negative, and their energies are unchecked. A second, harder search of 55 random layers found a packing over 0.1 eV lower for 3 of them, by up to 0.3 eV (16%). It moved their changes of work function, which depend strongly on the packing, by about 0.14 eV (12%) on average, and by up to 1.6 eV."], "members": [{"member": "R = butyl", "rev-vdW-DF2": -1.29, "r²SCAN+rVV10": -1.39, "optB88-vdW": -1.53, "BEEF-vdW": -0.82}, {"member": "R = octyl", "rev-vdW-DF2": -1.64, "r²SCAN+rVV10": -1.74, "optB88-vdW": -2.03, "BEEF-vdW": -1.05}, {"member": "R = 1H,1H,2H,2H-perfluorodecyl", "rev-vdW-DF2": -1.8, "r²SCAN+rVV10": -2.1, "optB88-vdW": -2.39, "BEEF-vdW": -1.45}, {"member": "R = dodecyl", "rev-vdW-DF2": -2.05, "r²SCAN+rVV10": -2.14, "optB88-vdW": -2.52, "BEEF-vdW": -1.34}, {"member": "R = octadecyl", "rev-vdW-DF2": -2.55, "r²SCAN+rVV10": -2.67, "optB88-vdW": -3.25, "BEEF-vdW": -1.69}], "agreement": {"margin": 0.1, "all methods": {"on_each_member's_sign": {"agree": 5, "disagree": 0}, "on_each_pair's_order": {"agree": 9, "disagree": 1}}, "r²SCAN+rVV10 against rev-vdW-DF2": {"on_each_member's_sign": {"agree": 5, "disagree": 0}, "on_each_pair's_order": {"agree": 9, "disagree": 0, "too_close_to_tell": 1}, "mean_difference": -0.142, "mean_absolute_difference_as_percent_of_the_mean_size": 7.6, "mean_absolute_difference_in_changes_between_members_as_percent_of_their_mean_size": 15.0}, "optB88-vdW against rev-vdW-DF2": {"on_each_member's_sign": {"agree": 5, "disagree": 0}, "on_each_pair's_order": {"agree": 10, "disagree": 0}, "mean_difference": -0.478, "mean_absolute_difference_as_percent_of_the_mean_size": 25.6, "mean_absolute_difference_in_changes_between_members_as_percent_of_their_mean_size": 38.2}, "BEEF-vdW against rev-vdW-DF2": {"on_each_member's_sign": {"agree": 5, "disagree": 0}, "on_each_pair's_order": {"agree": 9, "disagree": 1}, "mean_difference": 0.596, "mean_absolute_difference_as_percent_of_the_mean_size": 31.9, "mean_absolute_difference_in_changes_between_members_as_percent_of_their_mean_size": 43.0}}}, {"quantity": "the change of work function, in eV", "methods_and_checks": ["Plane-wave PAW DFT in VASP 6.6.1, at 0 K with no vibrations. rev-vdW-DF2 relaxed the structures, and r²SCAN+rVV10, optB88-vdW and BEEF-vdW are single points on those. These calculations missed our marks against measured monolayers, as their changes of work function are off by 69 to 87%, mostly too negative, and their energies are unchecked. A second, harder search of 55 random layers found a packing over 0.1 eV lower for 3 of them, by up to 0.3 eV (16%). It moved their changes of work function, which depend strongly on the packing, by about 0.14 eV (12%) on average, and by up to 1.6 eV."], "members": [{"member": "R = butyl", "rev-vdW-DF2": -0.62, "r²SCAN+rVV10": -0.62, "optB88-vdW": -0.62, "BEEF-vdW": -0.61}, {"member": "R = octyl", "rev-vdW-DF2": -0.59, "r²SCAN+rVV10": -0.59, "optB88-vdW": -0.59, "BEEF-vdW": -0.57}, {"member": "R = 1H,1H,2H,2H-perfluorodecyl", "rev-vdW-DF2": 1.22, "r²SCAN+rVV10": 1.3, "optB88-vdW": 1.24, "BEEF-vdW": 1.33}, {"member": "R = dodecyl", "rev-vdW-DF2": -0.54, "r²SCAN+rVV10": -0.48, "optB88-vdW": -0.53, "BEEF-vdW": -0.46}, {"member": "R = octadecyl", "rev-vdW-DF2": -0.64, "r²SCAN+rVV10": -0.58, "optB88-vdW": -0.63, "BEEF-vdW": -0.56}], "agreement": {"margin": 0.3, "all methods": {"on_each_member's_sign": {"agree": 5, "disagree": 0}, "on_each_pair's_order": {"agree": 4, "disagree": 0, "too_close_to_tell": 6}}, "r²SCAN+rVV10 against rev-vdW-DF2": {"on_each_member's_sign": {"agree": 5, "disagree": 0}, "on_each_pair's_order": {"agree": 4, "disagree": 0, "too_close_to_tell": 6}, "mean_difference": 0.04, "mean_absolute_difference_as_percent_of_the_mean_size": 5.5, "mean_absolute_difference_in_changes_between_members_as_percent_of_their_mean_size": 5.8}, "optB88-vdW against rev-vdW-DF2": {"on_each_member's_sign": {"agree": 5, "disagree": 0}, "on_each_pair's_order": {"agree": 4, "disagree": 0, "too_close_to_tell": 6}, "mean_difference": 0.008, "mean_absolute_difference_as_percent_of_the_mean_size": 1.1, "mean_absolute_difference_in_changes_between_members_as_percent_of_their_mean_size": 1.3}, "BEEF-vdW against rev-vdW-DF2": {"on_each_member's_sign": {"agree": 5, "disagree": 0}, "on_each_pair's_order": {"agree": 4, "disagree": 0, "too_close_to_tell": 6}, "mean_difference": 0.06, "mean_absolute_difference_as_percent_of_the_mean_size": 8.3, "mean_absolute_difference_in_changes_between_members_as_percent_of_their_mean_size": 6.8}}}]}